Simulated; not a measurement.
{"material": "P-1 HfZrO₄(110) [baddeleyite (110)] on P4₂/mnm MgF₂(101)", "family": "junctions of semiconductors and insulators", "design": {"substrate": "MgF2", "film": "HfZrO4", "fit": 1}, "method": "One abrupt interface between two stoichiometric slabs in vacuum, at 0 K, with the film strained to the substrate. Indices are on the axes of each space group's standard setting. Each crystal was relaxed beforehand in r²SCAN+rVV10 in VASP. The learned potential PET-MAD ranked its faces and endings, and with D3 chose the arrangement, and but for magnetic metals and some other magnets set the film's thinning and inner displacements and each slab's far face, which DFT holds as they are. r²SCAN+rVV10 in our DFT code (PAW, 480 eV, dipole correction) relaxed up to 6 Å on each side of the interface, and the same atoms of each slab alone, for up to three pairs of endings. The values are those of the pair with the highest work of separation less the cost of its two cuts, which is the potential's less what the bare slabs gain in DFT. Band edges are those of the unstrained bulk crystals in HSE06, plus any spin–orbit shift from r²SCAN in VASP, lined up by the atoms' potentials in each slab's middle, and followed to the interface along any field there.", "check_against_measurements": {"summary": "The valence offsets were compared with published measurements on 103 pairs, whatever face was measured, and the conduction offsets on 40, many of them derived from measured gaps. They were 0.91 and 0.93 eV off (root mean square). Half of the valence offsets were within 0.38 eV, but 19 missed by over 1 eV, and the worst by 3.9 eV. Sorted afterwards, those with a face that is said to be made neutral by a partly filled plane, or with a warning of a field, did no better than predicting no change, and those with a gap of over 6 eV were about 1.2 eV off. The work and the dipole are unchecked. About a fifth of the library was added after this comparison: most of its magnets, ordered alloys and semimetals, every crystal of over 24 atoms, and those with Pr, Nd or a noble gas.", "properties": {"valence offset": {"bar": "missed, with a mean error in a change of 0.92 eV, against a bar of 0.35 and 1.76 for predicting no change", "least_change_taken_as_resolved": "0.95 eV"}, "conduction offset": {"bar": "missed, with a mean error in a change of 0.70 eV, against a bar of 0.35 and 1.42 for predicting no change", "least_change_taken_as_resolved": "0.95 eV"}}}, "warnings": ["HfZrO₄ is a small ordered cell, which stands for a crystal whose mixed atoms are usually disordered. Its gap and band edges may differ from a random one's by a few tenths of an eV.", "Nothing tests how far the two crystals would react in time, or whether this interface could be grown. Other faces, endings or oxygen contents can give very different values."], "substrate": {"formula": "MgF2", "space_group": "P4_2/mnm", "lattice_lengths_A": [4.586, 4.586, 3.027], "face": "(101)", "cells_in_the_ending": 1, "outer_planes_before_relaxing": "F₂, Mg₂ at 0.8 Å, F₂ at 1.5 Å, F₂ at 2.5 Å", "on_the_relaxed_bare_face": "each element's outermost atom lies at a depth of 0.0 Å for F and 0.8 Å for Mg", "hse06_gap_eV": 9.63, "r2scan_rvv10_gap_without_spin_orbit_coupling_eV": 8.14, "spin_orbit_coupling_included": false, "bare_ionisation_energy_eV": 10.64, "bare_electron_affinity_eV": 1.01}, "film": {"formula": "HfZrO4", "space_group": "P-1", "lattice_lengths_A": [5.118, 5.194, 5.295], "face": "(110)", "cells_in_the_ending": 1, "outer_planes_before_relaxing": "ZrO₃, Hf at 0.5 Å, O at 0.8 Å, O at 1.5 Å", "on_the_relaxed_bare_face": "each element's outermost atom lies at a depth of 0.0 Å for O, 0.3 Å for Zr and 0.5 Å for Hf", "note": "The lattice lengths are the unstrained crystal's, and the bare levels the strained film's.", "hse06_gap_eV": 5.37, "r2scan_rvv10_gap_without_spin_orbit_coupling_eV": 4.29, "spin_orbit_coupling_included": true, "bare_ionisation_energy_eV": 7.02, "bare_electron_affinity_eV": 1.65}, "fit": "2 cells of HfZrO₄(110) on 3 of MgF₂(101), with [1-10] along [1-1-1], in 75.6 Å² and 264 atoms; the film is strained by +1.9% and −3.2% in the plane and +0.9% along its normal", "values": {"valence_offset_eV": 2.65, "conduction_offset_eV": -1.61, "work_of_separation_J_per_m2": 0.85, "shortest_distance_across_A": 2.1, "interface_dipole_eV": -0.97, "alignment": "straddling (type I), with the lower conduction edge in HfZrO₄ and the higher valence edge in HfZrO₄"}, "standard_errors": {}, "definitions": {"valence_offset_eV": "The film's valence edge less the substrate's.", "conduction_offset_eV": "The film's conduction edge less the substrate's.", "work_of_separation_J_per_m2": "The energy to part the interface into two relaxed slabs, with the film still strained.", "shortest_distance_across_A": "The shortest distance between an atom of the substrate and one of the film.", "interface_dipole_eV": "How far joining raises the film's levels against the substrate's, from where a common vacuum level puts them."}, "search": ["the learned potential PET-MAD, with D3's dispersion, relaxed 32 placings, and has a work of separation of 0.90 J/m² for this one", "MgF₂ ends, before relaxing and in one cell of its face, in F₂, Mg₂ at 0.8 Å, F₂ at 1.5 Å, F₂ at 2.5 Å", "HfZrO₄ ends, before relaxing and in one cell of its face, in ZrO₃, Hf at 0.5 Å, O at 0.8 Å, O at 1.5 Å", "HfZrO₄'s indices are on its ordered cell's axes, and its (110) is the (110) face of its parent baddeleyite"], "other_endings": [], "bonding": "shortest distance across 2.10 Å (O–Mg, the film's atom first); contacts within 1.17 times their covalent radii and 0.7 Å of both atoms' shortest: O–Mg 4.0 per nm² at 2.10–2.16 Å, Hf–F 2.6 per nm² at 2.15–2.27 Å, Zr–F 2.6 per nm² at 2.19–2.33 Å", "structure": {"cell_A": [[4.586, 5.495, 0.0], [-9.173, 5.495, 0.0], [0.0, 0.0, 51.2]], "symbols": "F F Mg Mg F F F F Mg Mg F F F F Mg Mg F F F F Mg Mg F F F F Mg Mg F F F F Mg Mg F F F F Mg Mg F F F F Mg Mg F F F F Mg Mg F F F F Mg Mg F F F F Mg Mg F F F F Mg Mg F F F F Mg Mg F F F F Mg Mg F F F F Mg Mg F F F F Mg Mg F F F F Mg Mg F F F F Mg Mg F F F F Mg Mg F F F F Mg Mg F F F F Mg Mg F F F F Mg Mg F F F F Mg Mg F F F F Mg Mg F F O O O Zr Hf O O Hf Zr O O O O O O Zr Hf O O Hf Zr O O O O O O Zr Hf O O Hf Zr O O O O O O Zr Hf O O Hf Zr O O O O O O Zr Hf O O Hf Zr O O O O O O Zr Hf O O Hf Zr O O O O O O Zr Hf O O Hf Zr O O O O O O Zr Hf O O Hf Zr O O O O O O Zr Hf O O Hf Zr O O O O O O Zr Hf O O Hf Zr O O O", "substrate_atoms": 144, "positions_from_the_learned_potential_A": [[-7.79, 5.0, 6.85], [-3.68, 7.75, 6.85], [-4.46, 6.22, 7.64], [-2.42, 8.97, 7.64], [-1.4, 7.33, 8.3], [-5.48, 4.58, 8.3], [-3.2, 8.84, 9.43], [-3.68, 6.09, 9.43], [-4.61, 9.99, 10.14], [-2.27, 7.24, 10.14], [-1.4, 5.65, 10.9], [-0.9, 8.4, 10.9], [-3.2, 7.18, 11.91], [-3.68, 9.92, 11.91], [-4.59, 8.34, 12.68], [-2.29, 5.59, 12.68], [-5.97, 4.0, 13.44], [-0.9, 6.75, 13.44], [-3.2, 5.51, 14.44], [-3.68, 8.26, 14.44], [-4.59, 6.67, 15.2], [-2.29, 9.42, 15.2], [-1.39, 7.83, 15.97], [-5.49, 5.08, 15.97], [-3.2, 9.34, 16.96], [-3.68, 6.59, 16.96], [-4.59, 10.5, 17.73], [-2.29, 7.75, 17.73], [-1.39, 6.16, 18.49], [-5.49, 3.41, 18.49], [-3.2, 7.67, 19.49], [-3.68, 10.42, 19.49], [-4.59, 8.83, 20.26], [-2.29, 6.08, 20.26], [-5.98, 4.49, 21.05], [-0.87, 7.19, 20.93], [-3.2, 6.06, 22.02], [-3.73, 8.83, 22.1], [-4.59, 7.21, 22.89], [-6.84, 4.49, 22.88], [-1.49, 8.22, 23.36], [-0.96, 5.52, 23.39], [-3.12, 9.83, 24.74], [-3.53, 7.11, 24.86], [-4.35, 5.51, 25.68], [-1.95, 8.18, 25.23], [-0.91, 6.61, 26.28], [-5.21, 3.87, 25.61], [1.38, 5.0, 6.85], [0.91, 2.26, 6.85], [0.13, 0.72, 7.64], [2.16, 3.47, 7.64], [-5.99, 7.33, 8.3], [3.69, 4.58, 8.3], [1.39, 3.35, 9.43], [-8.27, 6.09, 9.43], [-0.02, 4.5, 10.14], [-6.86, 7.24, 10.14], [-5.98, 5.65, 10.9], [-5.48, 8.4, 10.9], [1.39, 1.68, 11.91], [0.9, 4.43, 11.91], [-0.0, 2.84, 12.68], [-6.88, 5.59, 12.68], [3.2, 4.0, 13.44], [-5.49, 6.75, 13.44], [-7.78, 5.51, 14.44], [0.9, 2.76, 14.44], [0.0, 1.17, 15.2], [2.29, 3.92, 15.2], [-5.97, 7.83, 15.97], [3.68, 5.08, 15.97], [1.39, 3.84, 16.96], [0.9, 1.1, 16.96], [0.0, 5.0, 17.73], [-6.88, 7.75, 17.73], [-5.97, 6.16, 18.49], [-5.49, 8.91, 18.49], [1.39, 2.18, 19.49], [0.9, 4.92, 19.49], [0.0, 3.33, 20.26], [-6.88, 6.08, 20.26], [3.18, 4.47, 21.01], [-5.49, 7.26, 21.07], [-7.71, 6.06, 22.06], [0.91, 3.28, 22.06], [0.05, 1.65, 22.8], [2.35, 4.38, 22.83], [-6.0, 8.32, 23.74], [-5.39, 5.62, 23.61], [1.3, 4.31, 24.68], [0.8, 1.68, 24.7], [-0.06, 0.05, 25.42], [2.23, 2.8, 25.59], [-6.1, 6.56, 26.08], [-5.24, 9.26, 26.17], [-3.21, 5.0, 6.85], [-3.68, 2.26, 6.85], [0.13, 6.22, 7.64], [-2.42, 3.47, 7.64], [-1.4, 1.84, 8.3], [-0.9, 4.58, 8.3], [-3.2, 3.35, 9.43], [0.9, 6.09, 9.43], [-4.61, 4.5, 10.14], [-2.27, 1.75, 10.14], [3.19, 5.65, 10.9], [-0.9, 2.9, 10.9], [1.39, 7.18, 11.91], [-3.68, 4.43, 11.91], [-4.59, 2.84, 12.68], [2.29, 5.59, 12.68], [-1.39, 4.0, 13.44], [-0.9, 1.25, 13.44], [1.39, 5.51, 14.44], [-3.68, 2.76, 14.44], [-0.0, 6.67, 15.2], [-2.29, 3.92, 15.2], [-1.39, 2.33, 15.97], [-0.9, 5.08, 15.97], [-3.2, 3.84, 16.96], [0.9, 6.59, 16.96], [-4.59, 5.0, 17.73], [-2.29, 2.25, 17.73], [3.2, 6.16, 18.49], [-0.9, 3.41, 18.49], [-3.2, 2.18, 19.49], [-3.68, 4.92, 19.49], [-4.59, 3.33, 20.26], [2.29, 6.08, 20.26], [-1.43, 4.47, 20.98], [-0.87, 1.72, 21.02], [1.43, 5.99, 22.06], [-3.73, 3.23, 22.01], [-0.05, 7.1, 22.67], [-2.39, 4.41, 22.69], [-1.4, 2.81, 23.42], [3.85, 5.47, 23.48], [-3.06, 4.4, 24.52], [0.66, 7.05, 24.47], [-0.33, 5.18, 25.13], [-2.4, 2.52, 25.04], [2.79, 6.32, 25.58], [-1.3, 3.75, 26.06], [-0.19, 2.76, 44.35], [-2.39, 4.04, 44.34], [2.98, 5.62, 44.18], [-0.48, 4.79, 44.0], [-2.18, 2.0, 43.84], [0.49, 6.61, 44.06], [-6.29, 8.58, 42.76], [1.04, 2.21, 42.73], [3.81, 4.9, 42.54], [0.42, 4.2, 42.36], [-3.36, 2.88, 42.26], [-1.05, 1.6, 42.16], [2.55, 5.17, 40.77], [0.21, 6.48, 40.72], [1.22, 2.53, 40.62], [-2.41, 1.81, 40.49], [0.46, 4.44, 40.29], [-1.34, 3.52, 40.08], [-3.73, 2.93, 39.27], [3.69, 4.7, 38.99], [-2.66, 4.59, 38.79], [-1.74, 1.1, 38.69], [-0.65, 5.41, 38.57], [1.6, 4.0, 38.54], [0.56, 2.12, 37.11], [-1.78, 3.45, 37.08], [3.9, 5.01, 36.97], [0.24, 4.27, 36.87], [-1.53, 1.41, 36.66], [1.3, 5.93, 36.39], [-1.13, 5.37, 35.62], [-2.88, 4.4, 35.34], [-0.06, 7.04, 35.13], [0.86, 3.55, 35.03], [-2.63, 2.36, 34.91], [-0.38, 0.95, 34.89], [3.17, 4.56, 33.46], [0.83, 5.9, 33.43], [-2.66, 4.71, 33.31], [-1.74, 1.22, 33.21], [1.07, 3.86, 33.0], [-0.68, 2.88, 32.73], [-3.09, 2.32, 31.95], [-0.27, 6.84, 31.73], [-1.99, 4.01, 31.5], [3.48, 6.01, 31.36], [0.01, 4.82, 31.26], [2.22, 3.38, 31.21], [1.2, 1.5, 29.78], [-1.05, 2.92, 29.79], [-0.13, 7.12, 29.71], [0.93, 3.64, 29.41], [-0.88, 0.88, 29.28], [1.97, 5.33, 29.06], [-0.42, 4.8, 28.2], [-2.25, 3.85, 28.12], [0.62, 6.57, 28.0], [1.58, 2.85, 27.58], [-2.06, 1.86, 27.8], [-8.87, 5.8, 27.52], [-4.77, 5.5, 44.35], [-6.98, 6.78, 44.34], [-1.61, 8.36, 44.18], [-5.07, 7.53, 44.0], [-6.77, 4.75, 43.84], [-4.09, 9.36, 44.06], [-1.7, 5.83, 42.76], [-3.55, 4.95, 42.73], [-0.78, 7.65, 42.54], [-4.17, 6.95, 42.36], [-7.94, 5.63, 42.26], [-5.63, 4.35, 42.16], [-2.04, 7.91, 40.77], [-4.37, 9.23, 40.72], [-3.37, 5.28, 40.62], [-6.99, 4.56, 40.49], [-4.13, 7.19, 40.29], [-5.92, 6.27, 40.08], [-8.32, 5.68, 39.27], [-0.9, 7.45, 38.99], [-7.25, 7.34, 38.79], [-6.33, 3.85, 38.69], [-5.24, 8.16, 38.57], [-2.99, 6.74, 38.54], [-4.02, 4.86, 37.11], [-6.36, 6.2, 37.08], [-0.68, 7.76, 36.97], [-4.35, 7.02, 36.87], [-6.12, 4.16, 36.66], [-3.28, 8.68, 36.39], [-5.71, 8.12, 35.62], [-7.46, 7.14, 35.34], [-4.64, 9.79, 35.13], [-3.73, 6.29, 35.03], [-7.22, 5.1, 34.91], [-4.97, 3.69, 34.89], [-1.42, 7.31, 33.46], [-3.76, 8.64, 33.43], [-7.25, 7.46, 33.31], [-6.33, 3.97, 33.21], [-3.51, 6.61, 33.0], [-5.26, 5.63, 32.73], [-7.69, 5.07, 31.96], [-4.87, 9.6, 31.71], [-6.61, 6.74, 31.49], [-1.11, 8.75, 31.38], [-4.61, 7.55, 31.25], [-2.36, 6.14, 31.24], [-3.35, 4.27, 29.85], [-5.72, 5.59, 29.79], [-4.66, 9.93, 29.68], [-3.72, 6.36, 29.49], [-5.5, 3.56, 29.3], [-2.65, 8.0, 29.05], [-5.07, 7.5, 28.31], [-6.84, 6.47, 28.1], [-4.03, 9.22, 27.98], [-3.29, 5.55, 27.57], [-6.69, 4.45, 27.73], [-4.24, 3.06, 27.74]], "relaxed_positions_A": [[-7.79, 5.0, 6.85], [-3.68, 7.75, 6.85], [-4.46, 6.22, 7.64], [-2.42, 8.97, 7.64], [-1.4, 7.33, 8.3], [-5.48, 4.58, 8.3], [-3.2, 8.84, 9.43], [-3.68, 6.09, 9.43], [-4.61, 9.99, 10.14], [-2.27, 7.24, 10.14], [-1.4, 5.65, 10.9], [-0.9, 8.4, 10.9], [-3.2, 7.18, 11.91], [-3.68, 9.92, 11.91], [-4.59, 8.34, 12.68], [-2.29, 5.59, 12.68], [-5.97, 4.0, 13.44], [-0.9, 6.75, 13.44], [-3.2, 5.51, 14.44], [-3.68, 8.26, 14.44], [-4.59, 6.67, 15.2], [-2.29, 9.42, 15.2], [-1.39, 7.83, 15.97], [-5.49, 5.08, 15.97], [-3.2, 9.34, 16.96], [-3.68, 6.59, 16.96], [-4.59, 10.5, 17.73], [-2.29, 7.75, 17.73], [-1.39, 6.16, 18.49], [-5.49, 3.41, 18.49], [-3.2, 7.67, 19.49], [-3.68, 10.42, 19.49], [-4.59, 8.83, 20.26], [-2.29, 6.08, 20.26], [-5.98, 4.48, 21.04], [-0.86, 7.19, 20.92], [-3.2, 6.06, 22.02], [-3.73, 8.83, 22.09], [-4.58, 7.21, 22.9], [-6.84, 4.49, 22.89], [-1.51, 8.21, 23.37], [-0.96, 5.5, 23.38], [-3.12, 9.83, 24.74], [-3.54, 7.11, 24.86], [-4.34, 5.51, 25.7], [-1.95, 8.18, 25.25], [-0.93, 6.62, 26.27], [-5.2, 3.87, 25.57], [1.38, 5.0, 6.85], [0.91, 2.26, 6.85], [0.13, 0.72, 7.64], [2.16, 3.47, 7.64], [-5.99, 7.33, 8.3], [3.69, 4.58, 8.3], [1.39, 3.35, 9.43], [-8.27, 6.09, 9.43], [-0.02, 4.5, 10.14], [-6.86, 7.24, 10.14], [-5.98, 5.65, 10.9], [-5.48, 8.4, 10.9], [1.39, 1.68, 11.91], [0.9, 4.43, 11.91], [0.0, 2.84, 12.68], [-6.88, 5.59, 12.68], [3.2, 4.0, 13.44], [-5.49, 6.75, 13.44], [-7.78, 5.51, 14.44], [0.9, 2.76, 14.44], [0.0, 1.17, 15.2], [2.29, 3.92, 15.2], [-5.97, 7.83, 15.97], [3.68, 5.08, 15.97], [1.39, 3.84, 16.96], [0.9, 1.1, 16.96], [0.0, 5.0, 17.73], [-6.88, 7.75, 17.73], [-5.97, 6.16, 18.49], [-5.49, 8.91, 18.49], [1.39, 2.18, 19.49], [0.9, 4.92, 19.49], [0.0, 3.33, 20.26], [-6.88, 6.08, 20.26], [3.17, 4.47, 21.01], [-5.49, 7.26, 21.07], [-7.71, 6.06, 22.06], [0.9, 3.28, 22.06], [0.05, 1.65, 22.81], [2.35, 4.38, 22.84], [-6.01, 8.32, 23.73], [-5.4, 5.62, 23.6], [1.29, 4.3, 24.67], [0.8, 1.67, 24.71], [-0.07, 0.04, 25.43], [2.23, 2.8, 25.59], [-6.09, 6.56, 26.09], [-5.24, 9.25, 26.17], [-3.21, 5.0, 6.85], [-3.68, 2.26, 6.85], [0.13, 6.22, 7.64], [-2.42, 3.47, 7.64], [-1.4, 1.84, 8.3], [-0.9, 4.58, 8.3], [-3.2, 3.35, 9.43], [0.9, 6.09, 9.43], [-4.61, 4.5, 10.14], [-2.27, 1.75, 10.14], [3.19, 5.65, 10.9], [-0.9, 2.9, 10.9], [1.39, 7.18, 11.91], [-3.68, 4.43, 11.91], [-4.59, 2.84, 12.68], [2.29, 5.59, 12.68], [-1.39, 4.0, 13.44], [-0.9, 1.25, 13.44], [1.39, 5.51, 14.44], [-3.68, 2.76, 14.44], [0.0, 6.67, 15.2], [-2.29, 3.92, 15.2], [-1.39, 2.33, 15.97], [-0.9, 5.08, 15.97], [-3.2, 3.84, 16.96], [0.9, 6.59, 16.96], [-4.59, 5.0, 17.73], [-2.29, 2.25, 17.73], [3.2, 6.16, 18.49], [-0.9, 3.41, 18.49], [-3.2, 2.18, 19.49], [-3.68, 4.92, 19.49], [-4.59, 3.33, 20.26], [2.29, 6.08, 20.26], [-1.44, 4.46, 20.98], [-0.87, 1.72, 21.02], [1.43, 5.99, 22.05], [-3.73, 3.22, 22.01], [-0.05, 7.1, 22.68], [-2.39, 4.4, 22.7], [-1.42, 2.8, 23.44], [3.84, 5.47, 23.48], [-3.05, 4.4, 24.53], [0.66, 7.04, 24.46], [-0.33, 5.18, 25.13], [-2.41, 2.52, 25.07], [2.78, 6.3, 25.59], [-1.29, 3.75, 26.07], [-0.18, 2.76, 44.35], [-2.38, 4.04, 44.34], [2.98, 5.62, 44.18], [-0.47, 4.79, 44.0], [-2.17, 2.0, 43.84], [0.5, 6.61, 44.06], [-6.28, 8.58, 42.76], [1.05, 2.21, 42.73], [3.82, 4.9, 42.54], [0.42, 4.2, 42.36], [-3.35, 2.88, 42.26], [-1.04, 1.6, 42.16], [2.56, 5.17, 40.76], [0.22, 6.49, 40.72], [1.23, 2.53, 40.62], [-2.4, 1.81, 40.48], [0.47, 4.45, 40.29], [-1.33, 3.52, 40.08], [-3.72, 2.93, 39.27], [3.7, 4.7, 38.99], [-2.65, 4.6, 38.79], [-1.74, 1.1, 38.68], [-0.64, 5.41, 38.57], [1.61, 4.0, 38.54], [0.57, 2.12, 37.11], [-1.77, 3.45, 37.08], [3.91, 5.01, 36.97], [0.24, 4.27, 36.87], [-1.52, 1.41, 36.66], [1.31, 5.94, 36.38], [-1.12, 5.37, 35.61], [-2.87, 4.4, 35.34], [-0.05, 7.04, 35.13], [0.87, 3.55, 35.03], [-2.62, 2.36, 34.91], [-0.38, 0.95, 34.88], [3.18, 4.56, 33.45], [0.84, 5.9, 33.43], [-2.66, 4.71, 33.31], [-1.74, 1.22, 33.21], [1.08, 3.86, 33.0], [-0.67, 2.89, 32.73], [-3.08, 2.33, 31.95], [-0.26, 6.85, 31.73], [-1.98, 4.01, 31.5], [3.48, 6.01, 31.36], [0.02, 4.82, 31.26], [2.23, 3.38, 31.2], [1.21, 1.5, 29.79], [-1.05, 2.92, 29.79], [-0.11, 7.12, 29.71], [0.94, 3.64, 29.43], [-0.88, 0.88, 29.28], [1.98, 5.34, 29.07], [-0.41, 4.8, 28.2], [-2.24, 3.85, 28.13], [0.63, 6.57, 28.0], [1.58, 2.85, 27.59], [-2.04, 1.87, 27.79], [-8.87, 5.79, 27.52], [-4.77, 5.5, 44.35], [-6.97, 6.78, 44.34], [-1.6, 8.36, 44.18], [-5.06, 7.54, 44.0], [-6.76, 4.75, 43.84], [-4.08, 9.36, 44.06], [-1.69, 5.84, 42.76], [-3.54, 4.96, 42.73], [-0.77, 7.65, 42.54], [-4.16, 6.95, 42.36], [-7.93, 5.63, 42.26], [-5.62, 4.35, 42.16], [-2.03, 7.91, 40.76], [-4.37, 9.23, 40.72], [-3.36, 5.28, 40.62], [-6.98, 4.56, 40.48], [-4.12, 7.19, 40.29], [-5.91, 6.27, 40.08], [-8.31, 5.68, 39.27], [-0.89, 7.45, 38.99], [-7.24, 7.34, 38.79], [-6.32, 3.85, 38.68], [-5.23, 8.16, 38.57], [-2.98, 6.75, 38.54], [-4.02, 4.86, 37.11], [-6.35, 6.2, 37.08], [-0.68, 7.76, 36.97], [-4.34, 7.02, 36.87], [-6.11, 4.16, 36.66], [-3.28, 8.68, 36.38], [-5.7, 8.12, 35.61], [-7.45, 7.15, 35.34], [-4.64, 9.79, 35.13], [-3.72, 6.29, 35.03], [-7.21, 5.11, 34.91], [-4.96, 3.7, 34.88], [-1.41, 7.31, 33.45], [-3.75, 8.65, 33.43], [-7.24, 7.46, 33.31], [-6.32, 3.97, 33.21], [-3.5, 6.61, 33.0], [-5.26, 5.63, 32.73], [-7.69, 5.08, 31.96], [-4.86, 9.6, 31.71], [-6.6, 6.75, 31.49], [-1.11, 8.75, 31.37], [-4.6, 7.56, 31.25], [-2.35, 6.14, 31.24], [-3.34, 4.27, 29.85], [-5.72, 5.59, 29.79], [-4.65, 9.93, 29.68], [-3.72, 6.37, 29.51], [-5.49, 3.56, 29.29], [-2.64, 8.01, 29.06], [-5.07, 7.5, 28.32], [-6.84, 6.47, 28.11], [-4.03, 9.22, 27.99], [-3.29, 5.55, 27.58], [-6.68, 4.45, 27.72], [-4.23, 3.06, 27.72]], "largest_force_eV_per_A": 0.077}, "run_times": ["structure search with the learned potential PET-MAD and D3 (264 atoms): 696 s on 16 vCPUs (AMD EPYC).", "r²SCAN+rVV10 potentials and edges of a bulk crystal in our DFT code, 2 runs (6 to 12 atoms): 3 to 6 s each on 16 vCPUs (AMD EPYC).", "HSE06 band edges of a bulk crystal in our DFT code, 2 runs (6 to 12 atoms): 5 to 9 s each on 16 vCPUs (AMD EPYC, Intel Xeon).", "r²SCAN+rVV10 relaxation of a slab in our DFT code, 3 runs (120 to 264 atoms): 52 to 438 s each on 16 vCPUs (AMD EPYC).", "r²SCAN+rVV10 single point of a slab in our DFT code, 3 runs (120 to 264 atoms): 70 to 429 s each on 16 vCPUs (AMD EPYC, Intel Xeon)."]}